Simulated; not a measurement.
{"series": "Reactions of BHBr2 in the gas: exchange at B–Br", "what_changes": "the other molecule", "about": "These values are gathered from the members' own records, and the series may have further members that aren't given here. A pair of members is compared in the methods that have both. The methods disagree on it if two put it in opposite orders, each by more than any stated margin, and it's otherwise too close to tell if one is within that margin. Signs are counted likewise. A percentage is null where the mean size is within the margin. Agreement between methods doesn't show that they're right.", "quantities": [{"quantity": "the reaction's enthalpy at 298 K, in kJ/mol", "methods_and_checks": ["Single points in def2-TZVPD in PySCF, on ωB97X-D3(BJ) structures (or in a few cases ωB97X-V's) that the learned potential OrbMol-v2 proposed, with harmonic thermal terms. Each is one reaction of free molecules in the gas, which was listed by rule, and the pair may react faster in another way. Against measurements on small molecules, ωB97M-V missed three of our five marks. Its reaction enthalpies are off by 7 kJ/mol on average (8%) in 27 cases with no transition metal, which passed, and by 20 (24%) in 14 with one, which missed. Its 16 rates of abstraction are off threefold on average, which passed. Its 12 other rates are off twentyfold, and their changes between like cases by 106%, which missed. The worst are its only two of transition metals: Ti(NMe2)4 with NH3 is ten million times too slow, for no known reason, and Fe(CO)4 with H2, which changes spin, 20,000 times too fast. Its 20 activation energies are off by 7 kJ/mol (42%), which missed. In that order CCSD(T), which lacks that Ti case, is off by 6%, 16%, elevenfold, eightfold and 21%. Four more cases have no calculated rate. Nearly all the rates are of silanes and germanes, and none is of Mo, W, Ru, Rh or Ir, nor of an exchange between centres, a silylation, an addition to an oxo or a transfer of O."], "members": [{"member": "BHBr2 + AlH3 → BH2Br + AlH2Br", "note": "Its own record has doubts.", "ωB97M-V": -85.2, "PW6B95-D3(BJ)": -84.2, "PBE0-D3(BJ)": -82.2, "r²SCAN-D4": -83.9}, {"member": "BHBr2 + BH3 → BH2Br + BH2Br", "ωB97M-V": -11.9, "PW6B95-D3(BJ)": -13.3, "PBE0-D3(BJ)": -12.6, "r²SCAN-D4": -11.9}, {"member": "BHBr2 + H2 → BH2Br + HBr", "ωB97M-V": 63.6, "PW6B95-D3(BJ)": 67.9, "PBE0-D3(BJ)": 67.4, "r²SCAN-D4": 73.0}, {"member": "BHBr2 + SiH4 → BH2Br + SiH3Br", "ωB97M-V": -7.5, "PW6B95-D3(BJ)": -5.4, "PBE0-D3(BJ)": -4.5, "r²SCAN-D4": -2.6}], "agreement": {"margin": 4.0, "all methods": {"on_each_member's_sign": {"agree": 3, "disagree": 0, "too_close_to_tell": 1}, "on_each_pair's_order": {"agree": 6, "disagree": 0}}, "PW6B95-D3(BJ) against ωB97M-V": {"on_each_member's_sign": {"agree": 4, "disagree": 0}, "on_each_pair's_order": {"agree": 6, "disagree": 0}, "mean_difference": 1.5, "mean_absolute_difference_as_percent_of_the_mean_size": 5.2, "mean_absolute_difference_in_changes_between_members_as_percent_of_their_mean_size": 4.0}, "PBE0-D3(BJ) against ωB97M-V": {"on_each_member's_sign": {"agree": 4, "disagree": 0}, "on_each_pair's_order": {"agree": 6, "disagree": 0}, "mean_difference": 2.28, "mean_absolute_difference_as_percent_of_the_mean_size": 6.2, "mean_absolute_difference_in_changes_between_members_as_percent_of_their_mean_size": 3.0}, "r²SCAN-D4 against ωB97M-V": {"on_each_member's_sign": {"agree": 3, "disagree": 0, "too_close_to_tell": 1}, "on_each_pair's_order": {"agree": 6, "disagree": 0}, "mean_difference": 3.9, "mean_absolute_difference_as_percent_of_the_mean_size": 9.3, "mean_absolute_difference_in_changes_between_members_as_percent_of_their_mean_size": 7.1}}}, {"quantity": "the enthalpy of the fastest path's highest saddle over the free reactants at 298 K, in kJ/mol", "methods_and_checks": ["Single points in def2-TZVPD in PySCF, on ωB97X-D3(BJ) structures (or in a few cases ωB97X-V's) that the learned potential OrbMol-v2 proposed, with harmonic thermal terms. Each is one reaction of free molecules in the gas, which was listed by rule, and the pair may react faster in another way. Against measurements on small molecules, ωB97M-V missed three of our five marks. Its reaction enthalpies are off by 7 kJ/mol on average (8%) in 27 cases with no transition metal, which passed, and by 20 (24%) in 14 with one, which missed. Its 16 rates of abstraction are off threefold on average, which passed. Its 12 other rates are off twentyfold, and their changes between like cases by 106%, which missed. The worst are its only two of transition metals: Ti(NMe2)4 with NH3 is ten million times too slow, for no known reason, and Fe(CO)4 with H2, which changes spin, 20,000 times too fast. Its 20 activation energies are off by 7 kJ/mol (42%), which missed. In that order CCSD(T), which lacks that Ti case, is off by 6%, 16%, elevenfold, eightfold and 21%. Four more cases have no calculated rate. Nearly all the rates are of silanes and germanes, and none is of Mo, W, Ru, Rh or Ir, nor of an exchange between centres, a silylation, an addition to an oxo or a transfer of O."], "members": [{"member": "BHBr2 + H2 → BH2Br + HBr", "ωB97M-V": 118.9, "PW6B95-D3(BJ)": 113.6, "PBE0-D3(BJ)": 99.2, "r²SCAN-D4": 103.5}, {"member": "BHBr2 + SiH4 → BH2Br + SiH3Br", "ωB97M-V": 66.5, "PW6B95-D3(BJ)": 58.2, "PBE0-D3(BJ)": 53.1, "r²SCAN-D4": 63.0}], "agreement": {"margin": 4.0, "all methods": {"on_each_member's_sign": {"agree": 2, "disagree": 0}, "on_each_pair's_order": {"agree": 1, "disagree": 0}}, "PW6B95-D3(BJ) against ωB97M-V": {"on_each_member's_sign": {"agree": 2, "disagree": 0}, "on_each_pair's_order": {"agree": 1, "disagree": 0}, "mean_difference": -6.8, "mean_absolute_difference_as_percent_of_the_mean_size": 7.3, "mean_absolute_difference_in_changes_between_members_as_percent_of_their_mean_size": 5.7}, "PBE0-D3(BJ) against ωB97M-V": {"on_each_member's_sign": {"agree": 2, "disagree": 0}, "on_each_pair's_order": {"agree": 1, "disagree": 0}, "mean_difference": -16.6, "mean_absolute_difference_as_percent_of_the_mean_size": 17.9, "mean_absolute_difference_in_changes_between_members_as_percent_of_their_mean_size": 12.0}, "r²SCAN-D4 against ωB97M-V": {"on_each_member's_sign": {"agree": 2, "disagree": 0}, "on_each_pair's_order": {"agree": 1, "disagree": 0}, "mean_difference": -9.45, "mean_absolute_difference_as_percent_of_the_mean_size": 10.2, "mean_absolute_difference_in_changes_between_members_as_percent_of_their_mean_size": 22.7}}}]}